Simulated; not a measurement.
{"formula": "Na5SbO5", "space_group": "C2/c", "property": "band gap", "method": {"name": "HSE06, without phonons or spin–orbit coupling, but for the values that name the coupling", "program": "dft", "known_error": "In our tests on 31 oxides and halides of Zn, Cd, Ga, In, Ge, Sn or Sb, HSE06's gap was nearly always narrower than the measured one, by 0.55 eV on average."}, "notes": ["The change that spin–orbit coupling makes to the gap is from HSE06 made self-consistent with it."], "structure": {"cell": {"a": 6.317, "b": 9.993, "c": 10.154, "beta": 107.46}, "sites": [["Na", "4e", 0, 0.169, 0.25], ["Na", "8f", 0.1633, 0.3511, 0.0779], ["Na", "8f", 0.1706, 0.1173, 0.5515], ["Sb", "4e", 0, 0.5944, 0.25], ["O", "4e", 0, 0.4019, 0.25], ["O", "8f", 0.1371, 0.3402, 0.6138], ["O", "8f", 0.204, 0.111, 0.1057]], "relaxed_in": "r²SCAN", "starting_structure": "a guess, made by putting other elements into another crystal's structure, and relaxing or resizing it with learned potentials"}, "values": {"band_gap_eV": 3.41, "gap_type": "direct", "valence_top_at": "Γ", "conduction_bottom_at": "Γ", "least_direct_gap_eV": 3.41, "band_gap_with_spin_orbit_eV": 3.41, "least_direct_gap_with_spin_orbit_eV": 3.41}, "ground_state": {"method": "r²SCAN", "program": "dft", "energy_above_hull_meV_per_atom": 0, "band_gap_eV": 2.3, "band_gap_with_spin_orbit_eV": 2.3, "magnetic_order": "none"}, "run_times": {"this_property": ["HSE06 single point with band energies (22 atoms, 45 k-points, bands at 5 k-points): 16 s on 16 vCPUs (AMD EPYC).", "HSE06 single point (22 atoms, 12 k-points): 12 s on 16 vCPUs (Intel Xeon).", "HSE06+SOC single point (22 atoms, 12 k-points): 84 s on 16 vCPUs (Intel Xeon).", "Together these used 30 vCPU-minutes."]}}